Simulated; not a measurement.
{"series": "Cu at the Σ9 (114)[1-10] symmetric tilt boundary of fcc metals", "what_changes": "the host", "about": "These values are gathered from the members' own records, and the series may have further members that aren't given here. A pair of members is compared in the methods that have both. The methods disagree on it if two put it in opposite orders, each by more than any stated margin, and it's otherwise too close to tell if one is within that margin. Signs are counted likewise. A percentage is null where the mean size is within the margin. Agreement between methods doesn't show that they're right.", "quantities": [{"quantity": "segregation energy, in eV: the guest's lowest form at the boundary less its lowest in the bulk, so negative where it's bound", "methods_and_checks": ["r²SCAN relaxations, from a learned potential's search, with the other methods as single points on those structures, scaled to their own lattices. They're at 0 K, with one guest in a small periodic cell. In our tests on 14 cases in metals, twice the area moved the lowest segregation energy by 0.04 eV on average (6% of the mean size, and at most 0.20 eV), and the change in the work of separation by 0.05 eV on average (5% of the mean size, and at most 0.39 eV). Harder searches on other potentials found a form over 0.05 eV lower, in the bulk or at the boundary, in none of 40 random cases, and on the faces in 1 of 40. This sort missed its lab check, of segregation energies in metals. Differences between guests' enthalpies in one metal were off by 0.43 eV, or 139% of their measured size. The median of three of our higher-energy boundaries stood for a polycrystal. Ours is the lowest site's energy at 0 K, while a measurement is made hot, and averages over many sites."], "members": [{"member": "Rh", "r²SCAN": -0.25, "PBEsol": -0.26, "RPBE": -0.22}, {"member": "Ir", "r²SCAN": -0.46, "PBEsol": -0.49, "RPBE": -0.44}], "agreement": {"margin": 0.05, "all methods": {"on_each_member's_sign": {"agree": 2, "disagree": 0}, "on_each_pair's_order": {"agree": 1, "disagree": 0}}, "PBEsol against r²SCAN": {"on_each_member's_sign": {"agree": 2, "disagree": 0}, "on_each_pair's_order": {"agree": 1, "disagree": 0}, "mean_difference": -0.02, "mean_absolute_difference_as_percent_of_the_mean_size": 5.6, "mean_absolute_difference_in_changes_between_members_as_percent_of_their_mean_size": 9.5}, "RPBE against r²SCAN": {"on_each_member's_sign": {"agree": 2, "disagree": 0}, "on_each_pair's_order": {"agree": 1, "disagree": 0}, "mean_difference": 0.025, "mean_absolute_difference_as_percent_of_the_mean_size": 7.0, "mean_absolute_difference_in_changes_between_members_as_percent_of_their_mean_size": 4.8}}}, {"quantity": "change in the ideal work of separation, in eV for each guest, when the boundary is parted into two free faces, with the guest in its lowest form on or just under either face", "methods_and_checks": ["r²SCAN relaxations, from a learned potential's search, with the other methods as single points on those structures, scaled to their own lattices. They're at 0 K, with one guest in a small periodic cell. In our tests on 14 cases in metals, twice the area moved the lowest segregation energy by 0.04 eV on average (6% of the mean size, and at most 0.20 eV), and the change in the work of separation by 0.05 eV on average (5% of the mean size, and at most 0.39 eV). Harder searches on other potentials found a form over 0.05 eV lower, in the bulk or at the boundary, in none of 40 random cases, and on the faces in 1 of 40. This sort passed its lab check, of the sign of a guest's effect on cohesion in metals. Most of those measurements are loose, and the size of the change is unchecked."], "members": [{"member": "Rh", "note": "In r²SCAN, on the faces, the cell without the guest is magnetic, which may be an artefact. So its faces are metastable, and the value of a guest that disturbs them is unsure by up to about 0.5 eV.", "r²SCAN": -0.39, "PBEsol": -0.46, "RPBE": -0.41}, {"member": "Ir", "note": "The parted cell's thin grains or its second boundary changed as it relaxed. ", "r²SCAN": -0.43, "PBEsol": -0.47, "RPBE": -0.47}], "agreement": {"margin": 0.05, "all methods": {"on_each_member's_sign": {"agree": 2, "disagree": 0}, "on_each_pair's_order": {"agree": 0, "disagree": 0, "too_close_to_tell": 1}}, "PBEsol against r²SCAN": {"on_each_member's_sign": {"agree": 2, "disagree": 0}, "on_each_pair's_order": {"agree": 0, "disagree": 0, "too_close_to_tell": 1}, "mean_difference": -0.055, "mean_absolute_difference_as_percent_of_the_mean_size": 13.4, "mean_absolute_difference_in_changes_between_members_as_percent_of_their_mean_size": null}, "RPBE against r²SCAN": {"on_each_member's_sign": {"agree": 2, "disagree": 0}, "on_each_pair's_order": {"agree": 0, "disagree": 0, "too_close_to_tell": 1}, "mean_difference": -0.03, "mean_absolute_difference_as_percent_of_the_mean_size": 7.3, "mean_absolute_difference_in_changes_between_members_as_percent_of_their_mean_size": null}}}]}